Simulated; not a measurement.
{"title": "Ordered monolayers of R–PO(OH)₂ (R = dodecyl) on bare rutile GeO₂(110)", "method": "Plane-wave PAW DFT in VASP 6.6.1, at 0 K with no vibrations. rev-vdW-DF2 relaxed the structures, and r²SCAN+rVV10, optB88-vdW and BEEF-vdW are single points on those. The three vdW-DFs use VASP's recommended PAW datasets at 500 eV, and r²SCAN+rVV10 harder ones at 600 eV. The single points have real-space projectors, a dipole correction and on a metal a finer mesh of k-points than the relaxations. Smearing is Gaussian, of 0.15 eV on a metal and otherwise 0.03, and energies are extrapolated to none. At each density, rigid molecules with extended chains were packed from random starts, the learned potential PET-MAD-S with D3 relaxed and varied the best of those, and DFT relaxed the lowest few. The free molecule is the lowest of up to four conformers, with its chain extended. A second search on the potential began from the lowest arrangements of the heads and their protons that it had found with ethyl tails.", "known_errors": "This kind of calculation missed our marks against measured monolayers, each of which was compared at its measured density, or else at the one with the lowest energy per molecule. For 33 layers the change of work function was off by 0.5 to 0.6 eV (69 to 87%, by the functional), mostly too negative, which is about as poor as guessing one value. Only 8 of those were measured from a clean face, and there rev-vdW-DF2 was off by 0.4 eV (56%). The tilts of 22 were off by 23° (109%), mostly too large. The thicknesses of 13 were off by 18%, and the densities of 18 by 19%, both mostly too small. The energies are unchecked. A second, harder search of 55 random layers found a packing over 0.1 eV lower for 3 of them, by up to 0.3 eV (16%). It moved their changes of work function, which depend strongly on the packing, by about 0.14 eV (12%) on average, and by up to 1.6 eV. Finer k-points moved 16 layers' energies by at most 0.02 eV (0.3% on average). The layer is a perfect crystal with at most three molecules in its cell, on a flat face. So small a cell can space the heads unevenly, which overstates a layer's crowding. A real layer has disordered chains, domains and pinholes, and may rebuild the face, as thiolates do on Cu, Ag and Au by binding adatoms. The search started from the stated form of the head, with acidic protons free to move, so another form may be lower. No barrier to forming the layer, or to its falling apart, was calculated. The energies leave out the entropy that a gas loses on binding, and any solvent, so they don't by themselves say which density forms. ", "face": {"name": "bare rutile GeO₂(110)", "made": "The slab was cut from the bulk crystal, with 4 trilayers, of which the lowest 2 are held. Its back is bare and relaxed. It keeps the lattice constants of r²SCAN+rVV10, and was relaxed again in each layer's own cell.", "caveat": "Binding on this face changes with the number of layers. On the bare slab, split water is bound about 0.1 eV (7%) more weakly than with five or six."}, "molecule": {"formula": "C₁₂H₂₇O₃P", "smiles": "OP(=O)(O)CCCCCCCCCCCC", "R": "dodecyl"}, "equation": "R–PO(OH)₂ → RPO₃H* + H*", "notation": "* marks what is on the face, and a negative energy is downhill from the clean face and the gas. The H* is on one of the face's anions. A tilt is from the face's normal, and the thickness runs from the clean face's highest atom to each molecule's highest, both other than H, and is averaged over the cell's molecules. The change of work function is that of the vacuum level over the face, against that under the slab. It leaves out band bending.", "layers": [{"molecules_per_nm²": 4.2, "area_per_molecule_Å²": 23.8, "molecules_in_the_cell": 3, "k_points": "2×3", "energy_of_the_equation_per_molecule_eV": {"rev-vdW-DF2": -3.26, "r²SCAN+rVV10": -3.6, "optB88-vdW": -3.79, "BEEF-vdW": -2.51}, "energy_per_area_in_rev-vdW-DF2_eV_per_nm²": -13.7, "change_of_work_function_eV": {"rev-vdW-DF2": -2.05, "r²SCAN+rVV10": -2.08, "optB88-vdW": -2.05, "BEEF-vdW": -1.98}, "tilt_of_each_tail_degrees": [49, 37, 33], "thickness_Å": 13.9, "gauche_bonds_within_the_cell's_tails": 0, "each_molecule's_bonds_to_the_face_Å": ["none", "O–Ge 1.92, O–Ge 1.97", "O–Ge 1.92, O–Ge 1.95"], "packings_relaxed_with_the_potential": 477, "DFT's_other_packings_above_it_eV_per_molecule": [0.0, 0.21], "doubts": ["Some of these results are doubtful; see the notes after them."], "notes_on_the_results": {"doubts": ["Not every molecule has a bond to the face, going by distances.", "A proton has passed between the cell's heads, which hold 0 and 1 and 2 acidic H, so the equation gives only their average form."]}}, {"molecules_per_nm²": 3.74, "area_per_molecule_Å²": 26.8, "molecules_in_the_cell": 2, "k_points": "2×3", "energy_of_the_equation_per_molecule_eV": {"rev-vdW-DF2": -3.48, "r²SCAN+rVV10": -3.88, "optB88-vdW": -4.02, "BEEF-vdW": -2.53}, "energy_per_area_in_rev-vdW-DF2_eV_per_nm²": -13.0, "change_of_work_function_eV": {"rev-vdW-DF2": -2.05, "r²SCAN+rVV10": -2.1, "optB88-vdW": -2.05, "BEEF-vdW": -2.01}, "tilt_of_each_tail_degrees": [49, 50], "thickness_Å": 11.8, "gauche_bonds_within_the_cell's_tails": 0, "each_molecule's_bonds_to_the_face_Å": ["O–Ge 1.97", "O–Ge 1.95, O–Ge 2.02"], "packings_relaxed_with_the_potential": 476, "DFT's_other_packings_above_it_eV_per_molecule": [0.06, 0.07]}, {"molecules_per_nm²": 2.8, "area_per_molecule_Å²": 35.7, "molecules_in_the_cell": 1, "k_points": "3×3", "energy_of_the_equation_per_molecule_eV": {"rev-vdW-DF2": -3.86, "r²SCAN+rVV10": -4.33, "optB88-vdW": -4.36, "BEEF-vdW": -3.03}, "energy_per_area_in_rev-vdW-DF2_eV_per_nm²": -10.8, "change_of_work_function_eV": {"rev-vdW-DF2": -2.38, "r²SCAN+rVV10": -2.44, "optB88-vdW": -2.37, "BEEF-vdW": -2.33}, "tilt_of_each_tail_degrees": [59], "thickness_Å": 9.6, "gauche_bonds_within_the_cell's_tails": 0, "each_molecule's_bonds_to_the_face_Å": ["O–Ge 1.95, O–Ge 2.00"], "packings_relaxed_with_the_potential": 240, "DFT's_other_packings_above_it_eV_per_molecule": [0.04, 0.08]}], "between_the_densities": {"molecules_per_nm²_with_the_lowest_energy_per_molecule": {"rev-vdW-DF2": 2.8, "r²SCAN+rVV10": 2.8, "optB88-vdW": 2.8, "BEEF-vdW": 2.8}, "one_density_is_within_0.05_eV_of_the_lowest_in_every_method": true, "energy_of_each_added_molecule_eV": {"from 2.80 to 3.74 per nm²": {"rev-vdW-DF2": -2.4, "r²SCAN+rVV10": -2.5, "optB88-vdW": -3.0, "BEEF-vdW": -1.1}, "from 3.74 to 4.20 per nm²": {"rev-vdW-DF2": -1.5, "r²SCAN+rVV10": -1.4, "optB88-vdW": -2.0, "BEEF-vdW": -2.3}}, "note": "An added molecule's energy is a small difference between two layers, which magnifies their errors several times."}, "structure_of_one_layer": {"molecules_per_nm²": 3.74, "cell_Å": [[-8.294, 1.68, 0.0], [1.318, -6.722, 0.0], [0.0, 0.0, 48.0]], "atoms_Å": ["O -4.15 0.84 1.00 held", "Ge -2.33 -1.68 2.46 held", "Ge -1.67 -5.04 2.07 held", "O -1.84 0.10 2.16 held", "O -2.81 -3.46 2.16 held", "O -4.15 0.84 3.44 held", "O -2.33 -1.68 4.26 held", "Ge -4.15 0.84 5.28 held", "Ge -3.49 -2.52 5.51 held", "O -2.38 -4.05 5.39 held", "O -0.95 -6.03 5.39 held", "O -2.33 -1.68 6.68 held", "O -4.14 0.82 7.30", "Ge -2.31 -1.69 8.61", "Ge -1.66 -5.05 8.53", "O -1.86 0.13 8.59", "O -2.78 -3.51 8.55", "O -4.17 0.85 9.78", "O -2.27 -1.74 10.49", "Ge -4.11 0.81 11.71", "Ge -3.44 -2.53 11.73", "O -2.35 -4.09 11.74", "O -0.94 -6.07 11.62", "O -2.35 -1.70 12.96", "O -0.51 -4.20 1.00 held", "Ge -0.00 -0.00 2.46 held", "Ge 0.66 -3.36 2.07 held", "O -6.49 -3.26 2.16 held", "O -0.49 -1.78 2.16 held", "O -0.51 -4.20 3.44 held", "O -0.00 -0.00 4.26 held", "Ge -0.51 -4.20 5.28 held", "Ge -1.16 -0.84 5.51 held", "O -0.06 -2.37 5.39 held", "O -6.92 -2.67 5.39 held", "O -0.00 -0.00 6.68 held", "O -0.49 -4.22 7.30", "Ge 0.01 -0.02 8.63", "Ge 0.66 -3.37 8.53", "O -6.51 -3.24 8.61", "O -0.45 -1.83 8.54", "O -0.51 -4.19 9.78", "O 0.04 -0.10 10.53", "Ge -0.46 -4.26 11.71", "Ge -1.17 -0.90 11.79", "O -0.00 -2.44 11.83", "O -6.90 -2.73 11.65", "O -0.03 -0.01 12.99", "O -6.47 -0.84 1.00 held", "Ge -4.65 -3.36 2.46 held", "Ge -5.31 0.00 2.07 held", "O -4.17 -1.58 2.16 held", "O -5.14 -5.14 2.16 held", "O -6.47 -0.84 3.44 held", "O -4.65 -3.36 4.26 held", "Ge -6.47 -0.84 5.28 held", "Ge -5.82 -4.20 5.51 held", "O -6.03 0.99 5.39 held", "O -4.60 -0.99 5.39 held", "O -4.65 -3.36 6.68 held", "O -6.46 -0.86 7.31", "Ge -4.64 -3.38 8.63", "Ge -5.30 -0.01 8.52", "O -4.19 -1.56 8.60", "O -5.10 -5.19 8.56", "O -6.48 -0.83 9.79", "O -4.61 -3.43 10.54", "Ge -6.44 -0.90 11.70", "Ge -5.81 -4.27 11.75", "O -5.99 0.94 11.88", "O -4.57 -1.00 11.66", "O -4.67 -3.36 13.01", "O -8.07 0.07 14.81", "P -6.74 -0.64 14.96", "O -6.17 -1.22 13.63", "O -5.65 0.36 15.52", "C -6.77 -2.00 16.13", "C -5.42 -2.33 16.77", "C -5.50 -3.64 17.56", "C -4.28 -3.88 18.45", "C -4.33 -5.23 19.16", "C -3.18 -5.45 20.14", "C -3.22 -6.81 20.83", "C -2.09 -7.02 21.83", "C -2.13 -8.38 22.52", "C -1.02 -8.59 23.54", "C -1.05 -9.98 24.19", "C 0.07 -10.20 25.20", "H -5.00 0.60 14.77", "H -7.51 -1.76 16.91", "H -7.15 -2.87 15.57", "H -5.13 -1.50 17.44", "H -4.62 -2.41 16.01", "H -5.62 -4.48 16.86", "H -6.41 -3.63 18.20", "H -4.22 -3.07 19.21", "H -3.36 -3.80 17.85", "H -4.32 -6.04 18.39", "H -5.29 -5.33 19.69", "H -3.21 -4.65 20.91", "H -2.22 -5.33 19.62", "H -3.19 -7.61 20.06", "H -4.20 -6.93 21.35", "H -2.14 -6.22 22.60", "H -1.12 -6.89 21.32", "H -2.08 -9.18 21.74", "H -3.11 -8.52 23.01", "H -1.09 -7.81 24.32", "H -0.04 -8.45 23.04", "H -2.03 -10.12 24.68", "H -0.99 -10.75 23.40", "H 0.02 -11.20 25.65", "H 0.01 -9.47 26.03", "H 1.06 -10.08 24.73", "O -3.94 0.95 13.72", "P -3.04 2.00 14.48", "O -1.76 2.29 13.65", "O -3.77 3.34 14.82", "C -2.76 1.33 16.12", "C -2.03 0.00 16.27", "C -1.96 -0.42 17.74", "C -1.04 -1.62 17.98", "C -0.93 -2.04 19.44", "C 0.05 -3.20 19.65", "C 0.20 -3.64 21.10", "C 1.19 -4.80 21.28", "C 1.33 -5.25 22.74", "C 2.31 -6.41 22.93", "C 2.45 -6.85 24.38", "C 3.44 -8.00 24.57", "H -3.63 4.10 14.12", "H -2.25 2.13 16.68", "H -3.78 1.27 16.55", "H -1.01 0.08 15.86", "H -2.53 -0.78 15.68", "H -2.97 -0.64 18.12", "H -1.59 0.43 18.35", "H -0.03 -1.37 17.59", "H -1.40 -2.46 17.36", "H -1.92 -2.33 19.82", "H -0.60 -1.18 20.05", "H 1.05 -2.91 19.26", "H -0.27 -4.07 19.04", "H -0.79 -3.94 21.50", "H 0.53 -2.78 21.72", "H 2.18 -4.50 20.89", "H 0.86 -5.66 20.66", "H 0.34 -5.54 23.13", "H 1.66 -4.39 23.35", "H 3.31 -6.12 22.53", "H 1.98 -7.27 22.31", "H 2.76 -5.98 25.00", "H 1.45 -7.15 24.76", "H 3.50 -8.32 25.62", "H 4.45 -7.70 24.25", "H 3.14 -8.87 23.97", "H -5.19 -2.63 13.47", "H 0.17 -0.70 13.86"]}, "run_times": ["rev-vdW-DF2 relaxation of a molecule in VASP, with the learned potential PET-MAD-S choosing the steps, 4 runs (43 atoms): 391 to 605 s each on 32 vCPUs (AMD EPYC, Intel Xeon).", "single points of a molecule in VASP, in rev-vdW-DF2, optB88-vdW, BEEF-vdW (43 atoms): 412 s on 32 vCPUs (AMD EPYC).", "single points of a molecule in VASP, in r²SCAN+rVV10 (43 atoms): 683 s on 32 vCPUs (AMD EPYC).", "search over packings with the learned potential PET-MAD-S and D3, 20 runs (98 to 225 atoms): 987 to 3,696 s each on 32 vCPUs (AMD EPYC, Intel Xeon).", "rev-vdW-DF2 relaxation in VASP, with the learned potential PET-MAD-S choosing the steps, 14 runs (72 to 225 atoms): 570 to 8,373 s each on 32 vCPUs (AMD EPYC, Intel Xeon).", "single points in VASP, in rev-vdW-DF2, optB88-vdW, BEEF-vdW, 5 runs (72 to 225 atoms): 563 to 2,329 s each on 32 vCPUs (AMD EPYC, Intel Xeon).", "single points in VASP, in r²SCAN+rVV10, 6 runs (48 to 225 atoms): 664 to 3,659 s each on 32 vCPUs (AMD EPYC, Intel Xeon).", "single points in VASP, in rev-vdW-DF2, with spin, 3 runs (91 to 225 atoms): 623 to 2,729 s each on 32 vCPUs (AMD EPYC).", "search over packings with the learned potential PET-MAD-S and D3, 10 runs (61 to 91 atoms): 336 to 608 s each on 16 vCPUs (AMD EPYC).", "rev-vdW-DF2 relaxation in VASP, with the learned potential PET-MAD-S choosing the steps, 3 runs (48 atoms): 710 to 1,303 s each on 16 vCPUs (AMD EPYC).", "single points in VASP, in rev-vdW-DF2, optB88-vdW, BEEF-vdW (48 atoms): 1,333 s on 16 vCPUs (AMD EPYC)."]}